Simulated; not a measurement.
{"property": "cleavage with guests", "host": "Ru", "host_structure": "hcp", "plane": "(0 0 0 1)", "guest": "Y on Ru sites", "coverage": "3.95 per nm², which is 1 in 4 of the plane's own cells", "series": ["The cleavage of hcp Ru on (0 0 0 1), with guests on Ru sites, 1 in 4 cells", "The cleavage of hcp Ru on (0 0 0 1), with Y on Ru sites"], "definition": "The guests lie in an ordered sheet at the cut. The work of separation is the energy to part the crystal at a cut, per unit area, and so is the sum of the two new faces' energies. The rigid one moves the two sides apart with no atom relaxed, and the traction is its slope with the opening. The relaxed work's change for each guest is the guest's energy on the new face less that in the crystal, which is the segregation energy in Rice and Wang's theory of embrittlement. A negative one weakens the crystal. The number of guests is fixed, as in a fast fracture, and every cell is neutral. The relaxed work takes them from their lowest form in the crystal to their lowest on a face, and the rigid one parts the crystal as it has relaxed around them. The rigid values are those of one cut. The cut one layer further along, or one that leaves the guests on the other half, can be weaker. Other defects of the same atoms in the crystal, such as an interstitial guest beside a vacancy, weren't searched, and may be lower. The z axis is the plane's normal, so a slab's upper face is (0 0 0 1).", "method": "r²SCAN in VASP 6.6.1 (a patched build), on 32 sites that are 17.0 Å thick, in a cell of 5.41 × 5.41 Å at 60°, with about 12.5 Å of vacuum once they're apart. The learned potential PET-MAD ranked the plane's cuts, of which r²SCAN's lowest was taken, and searched the clean faces for a reconstruction in this cell. It then relaxed the guest from the faces' outermost Ru sites, and from each sort of Ru site in the crystal, in 22 relaxations. r²SCAN relaxed the lowest forms, and every value and structure here is DFT's. In the crystal the plane's lattice and the cell's lean were held, and its height relaxed on the coarser mesh, so the traction at no opening isn't quite zero. Moments were tried with the guest in the crystal and on a face. In the guest's relaxations, the host's own atoms were given moments only on a face whose clean form has some. Proposed forms in which a layer peels off, or a whole dense plane of a clean face slides onto other sites, were left out, since in a metastable crystal they begin another phase. The slab's middle, with 8 of its atoms, was held as in the crystal. The rest was relaxed on 25 k-points, and the energy is on 75 k-points, with Methfessel–Paxton smearing of 0.16 eV and, where its faces differ, a dipole correction. A relaxation had that only if the slab has a gap and its two vacuum levels differ by over 1 eV. The closed cell has the same points in the plane, and its cut was opened by lengthening its third vector, with fewer points along that as it opens, which can move the curve's tail by up to 3% of the work. All values are from plane waves to 600 eV and the PAW datasets Ru_sv_GW and Y_sv. Stresses were corrected for the basis's Pulay stress. Moments, parallel on each face, were tried on any d elements among the atoms that lose bonds. A magnetic state is given if it's over 4 meV lower, so where moments are just setting in, a traction can be too high by a few per cent of the peak. PBEsol, RPBE and r²SCAN+rVV10 repeated the key energies, and the traction at r²SCAN's peak, as single points on its structures, strained to their own lattices, but for r²SCAN+rVV10, which is on r²SCAN's. The other functionals had the starting moments of r²SCAN's magnetic states, and tried no others. Bader's charges are from critic2. Neighbours are listed out to 3.22 Å, or to 1.22 times the nearest one's distance if that is more, and gaps are those on the k-mesh. There is no spin–orbit coupling, zero-point motion or temperature.", "known_errors": "On the cases calculated so far, the main method missed its check against published measurements, most of them taken from abstracts or at second hand: against solutes' measured enthalpies of segregation to elements' surfaces, the sign was right in 63 of 69. The size was off by 85% (0.33 eV) at the median of 30, and typically 1.7 times the measured one, and the order was right in 87% of the pairs whose measurements differ by over 30%. In a few tests, a finer k-mesh, a thicker slab or single points in a second code, our DFT code, moved a guest's change in the relaxed work by about 0.01 eV, or under 1% of its cell's work. A harder search of 9 random cases moved none by over 0.01 eV. Those forms are included, but a face, or a guest on a site, may have a lower one too. The changes in the rigid work and the traction depend far more on the guest's form, and on how it lies to the cut: with N in AlN, two equally low forms give the first as 0.0 and −1.0 eV. ", "change_in_the_relaxed_work_eV_per_guest": {"r2SCAN": -2.77, "PBEsol": -2.85, "RPBE": -2.53, "r2SCAN+rVV10": -2.85}, "agreement_on_that_change": "The methods agree on the sign. They span 0.32 eV, or 12% of their mean size.", "change_in_the_relaxed_work_percent": {"r2SCAN": -30.5, "PBEsol": -29.7, "RPBE": -32.1, "r2SCAN+rVV10": -27.6}, "change_in_the_rigid_work_eV_per_guest": {"r2SCAN": -1.38, "PBEsol": -1.43, "RPBE": -1.25, "r2SCAN+rVV10": -1.47}, "change_in_the_peak_traction_percent": {"r2SCAN": -18.4, "PBEsol": -17.6, "RPBE": -18.8, "r2SCAN+rVV10": -17.8}, "agreement_on_the_traction's_change": "The methods agree on the sign. They span 1.2 percentage points, or 7% of their mean size.", "relaxed_work_of_separation_J_per_m2": {"with_guests": {"r2SCAN": 3.99, "PBEsol": 4.31, "RPBE": 3.3, "r2SCAN+rVV10": 4.72}, "clean": {"r2SCAN": 5.74, "PBEsol": 6.12, "RPBE": 4.87, "r2SCAN+rVV10": 6.53}}, "peak_traction_GPa": {"with_guests": {"r2SCAN": 32.3, "PBEsol": 34.7, "RPBE": 28.3, "r2SCAN+rVV10": 34.5}, "clean": {"r2SCAN": 39.6, "PBEsol": 42.1, "RPBE": 34.9, "r2SCAN+rVV10": 42.0}}, "cut": {"bonds_broken_in_the_cell": "12 Ru–Ru of 2.64 Å", "outermost_atoms": "4 Ru on both faces", "gap_between_its_atomic_planes_ang": 2.13}, "perfect_crystal_r2SCAN": {"space_group": "P6_3/mmc (194)", "conventional_cell_to_which_the_indices_refer": {"a_ang": 2.704, "c_ang": 4.26, "gamma": 120.0}, "atoms": [{"element": "Ru", "neighbours_ang": "6 Ru at 2.641, 6 Ru at 2.704", "bader_charge_e": 0.0}]}, "guest_in_the_crystal_r2SCAN": {"distance_from_the_cut's_middle_ang": 1.15, "neighbours_ang": "6 Ru at 2.704, 6 Ru at 2.812", "bader_charge_e": 1.46, "expansion_along_the_normal_on_the_coarser_mesh_ang": 0.22, "that_on_the_finer_mesh_estimated_from_its_remaining_stress_ang": 0.26, "starts_on_the_coarser_mesh": [{"start": "one of the search's", "ended": "as the one given"}], "structure": {"cell_ang": [[5.408, 0.0, 0.0], [2.704, 4.684, 0.0], [0.0, 0.0, 17.26]], "atoms_ang": ["Ru -1.352 -0.825 1.230", "Ru -1.352 0.781 3.278", "Ru -1.352 -0.780 5.428", "Ru -1.352 0.781 7.551", "Ru -1.352 -0.780 9.675", "Ru -1.352 0.781 11.825", "Ru -1.352 -0.825 13.873", "Ru 0.038 1.583 1.230", "Ru -0.022 3.135 3.317", "Ru -0.001 1.561 5.428", "Ru -0.004 3.125 7.551", "Ru -0.001 1.561 9.675", "Ru -0.022 3.135 11.785", "Ru 0.038 1.583 13.873", "Ru 0.001 3.122 16.182", "Ru 1.352 -0.781 1.044", "Ru 1.352 0.756 3.317", "Ru 1.352 -0.781 5.419", "Ru 1.352 0.775 7.551", "Ru 1.352 -0.781 9.684", "Ru 1.352 0.756 11.785", "Ru 1.352 -0.781 14.059", "Ru 1.352 0.782 16.182", "Ru 2.666 1.583 1.230", "Ru 2.726 3.135 3.317", "Ru 2.705 1.561 5.428", "Ru 2.709 3.125 7.551", "Ru 2.705 1.561 9.675", "Ru 2.726 3.135 11.785", "Ru 2.666 1.583 13.873", "Ru 2.703 3.122 16.182", "Y -1.352 0.781 16.182"]}}, "guest_on_a_face_r2SCAN": {"face": "upper", "height_over_the_host's_outermost_atom_ang": 0.96, "neighbours_ang": "6 Ru at 2.869, 3 Ru at 3.379", "bader_charge_e": 1.54, "work_function_eV": {"upper_face": 3.11, "lower_face": 4.98}, "starts_on_the_coarser_mesh": [{"start": "one of the search's", "ended": "as the one given"}], "structure": {"cell_ang": [[5.408, 0.0, 0.0], [2.704, 4.684, 0.0], [0.0, 0.0, 27.4]], "atoms_ang": ["Ru -1.351 -0.790 6.331", "Ru -1.351 0.780 8.385", "Ru -1.351 -0.783 10.513", "Ru -1.351 0.780 12.641", "Ru -1.351 -0.781 14.771", "Ru -1.351 0.780 16.902", "Ru -1.351 -0.753 19.009", "Ru 0.009 1.565 6.331", "Ru 0.000 3.123 8.373", "Ru 0.002 1.562 10.513", "Ru 0.001 3.122 12.641", "Ru 0.001 1.561 14.771", "Ru -0.002 3.124 16.892", "Ru -0.023 1.547 19.009", "Ru 0.013 3.115 21.062", "Ru 1.353 -0.781 6.340", "Ru 1.353 0.779 8.373", "Ru 1.353 -0.781 10.524", "Ru 1.353 0.780 12.641", "Ru 1.353 -0.781 14.771", "Ru 1.353 0.777 16.892", "Ru 1.353 -0.781 19.031", "Ru 1.353 0.795 21.062", "Ru 2.697 1.565 6.331", "Ru 2.706 3.123 8.373", "Ru 2.704 1.562 10.513", "Ru 2.705 3.122 12.641", "Ru 2.705 1.561 14.771", "Ru 2.708 3.124 16.892", "Ru 2.729 1.547 19.009", "Ru 2.693 3.115 21.062", "Y -1.351 0.780 22.021"]}}, "clean_slab_r2SCAN": {"work_function_eV": 4.99, "largest_move_from_the_crystal's_sites_ang": 0.09}, "rigid_opening_with_guests_r2SCAN": {"columns": ["opening_ang", "energy_J_per_m2", "traction_GPa"], "rows": ["0 | 0.0 | -0.51", "0.25 | 0.36 | 24.9", "0.45 | 0.933 | 31.4", "0.59 | 1.378 | 32.3", "0.65 | 1.571 | 32.1", "0.9 | 2.341 | 29.2", "1.4 | 3.553 | 19.3", "2.2 | 4.549 | 7.23", "apart | 5.045 | –"]}, "rigid_opening_clean_r2SCAN": {"columns": ["opening_ang", "energy_J_per_m2", "traction_GPa"], "rows": ["0 | 0.0 | 0.15", "0.25 | 0.514 | 33.9", "0.45 | 1.261 | 39.5", "0.5 | 1.456 | 39.6", "0.65 | 2.04 | 38.6", "0.9 | 2.95 | 34.0", "1.4 | 4.334 | 21.6", "2.2 | 5.421 | 7.57", "apart | 5.916 | –"]}, "run_times": ["r²SCAN relaxation of the crystal, in VASP (2 atoms): 491 s on 16 vCPUs (AMD EPYC).", "a search of cuts and their faces on the learned potential PET-MAD (8 atoms): 147 s on 16 vCPUs (AMD EPYC).", "r²SCAN relaxation of a slab, in VASP (8 atoms): 353 s on 16 vCPUs (AMD EPYC).", "r²SCAN trial of moments, in VASP (8 atoms): 485 s on 16 vCPUs (AMD EPYC).", "r²SCAN relaxation of a slab, from a shake, in VASP (8 atoms): 817 s on 16 vCPUs (AMD EPYC).", "a search of faces in a wider cell on the learned potential PET-MAD (32 atoms): 318 s on 16 vCPUs (AMD EPYC).", "r²SCAN relaxation of a slab, in VASP, 2 runs (32 atoms): 569 to 2,261 s each on 32 vCPUs (AMD EPYC).", "r²SCAN trial of moments, in VASP, 3 runs (32 atoms): 1,941 to 3,075 s each on 32 vCPUs (AMD EPYC, Intel Xeon).", "r²SCAN relaxation of a slab, from a shake, in VASP (32 atoms): 7,187 s on 32 vCPUs (AMD EPYC).", "a search of a guest's sites on the learned potential PET-MAD (32 atoms): 117 s on 16 vCPUs (AMD EPYC).", "r²SCAN single point of the closed cell, in VASP, 3 runs (32 atoms): 388 to 1,193 s each on 32 vCPUs (AMD EPYC, Intel Xeon).", "r²SCAN single point of a slab, in VASP, 4 runs (32 atoms): 1,122 to 4,561 s each on 32 vCPUs (AMD EPYC).", "r²SCAN single point of a partly opened cut, in VASP, 14 runs (32 atoms): 675 to 1,531 s each on 32 vCPUs (AMD EPYC, Intel Xeon).", "PBEsol relaxation of the crystal, in VASP (2 atoms): 73 s on 16 vCPUs (AMD EPYC).", "PBEsol single point of the closed cell, in VASP, 2 runs (32 atoms): 603 to 990 s each on 32 vCPUs (AMD EPYC).", "PBEsol single point of a slab, in VASP, 4 runs (32 atoms): 513 to 919 s each on 32 vCPUs (AMD EPYC).", "PBEsol single point of a partly opened cut, in VASP, 2 runs (32 atoms): 463 to 635 s each on 32 vCPUs (AMD EPYC, Intel Xeon).", "RPBE relaxation of the crystal, in VASP (2 atoms): 80 s on 16 vCPUs (AMD EPYC).", "RPBE single point of the closed cell, in VASP, 2 runs (32 atoms): 591 to 679 s each on 32 vCPUs (AMD EPYC).", "RPBE single point of a slab, in VASP, 4 runs (32 atoms): 513 to 972 s each on 32 vCPUs (AMD EPYC, Intel Xeon).", "RPBE single point of a partly opened cut, in VASP, 2 runs (32 atoms): 788 to 855 s each on 32 vCPUs (AMD EPYC, Intel Xeon).", "r²SCAN+rVV10 single point of the closed cell, in VASP, 2 runs (32 atoms): 766 to 1,178 s each on 32 vCPUs (AMD EPYC).", "r²SCAN+rVV10 single point of a slab, in VASP, 4 runs (32 atoms): 769 to 2,793 s each on 32 vCPUs (AMD EPYC).", "r²SCAN+rVV10 single point of a partly opened cut, in VASP, 2 runs (32 atoms): 1,291 to 1,959 s each on 32 vCPUs (AMD EPYC, Intel Xeon).", "r²SCAN relaxation of the crystal with its guest, in VASP (32 atoms): 4,596 s on 32 vCPUs (Intel Xeon)."]}